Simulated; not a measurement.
{"series": "Adsorption of the compounds MCl3 on Si₀.₅Ge₀.₅(100)-(2×1), with one H on each dimer atom, beyond DFT", "what_changes": "the central atom M", "about": "These values are gathered from the members' own records, and the series may have further members that aren't given here. A pair of members is compared in the methods that have both. The methods disagree on it if two put it in opposite orders, each by more than any stated margin, and it's otherwise too close to tell if one is within that margin. Signs are counted likewise. A percentage is null where the mean size is within the margin. Agreement between methods doesn't show that they're right.", "quantities": [{"quantity": "adsorption energy, in eV", "methods_and_checks": ["Plane-wave PAW DFT, with one adsorbate in a periodic slab's cell. A learned potential proposed the poses, r²SCAN+rVV10 relaxed the best, and the other functionals took its lowest structure, which they relaxed again on metals and left as it was elsewhere, so another form may be lower in them. Each value is for the lowest structure found in which the adsorbate stays whole, counted from the clean slab and the free adsorbate, and is negative for binding. A member that reacted in every start, or in effect in its lowest structure, is missing. Reactions weren't searched for and no barrier was calculated, so a member with no remark on a lower product may be only metastable too. Members can also differ in their cell, as each one's coverage shows, and unlike surfaces in their slab's thickness and in how fully they're ended. The methods beyond DFT are single points on r²SCAN+rVV10's structures. The RPA takes the whole slab and PBEsol's orbitals, and rSE adds renormalised single excitations. A CCSD(T)-corrected value is RPA+rSE's on the slab, or failing that r²SCAN+rVV10's, plus CCSD(T)'s difference from it on a capped cluster."], "members": [{"member": "BCl3", "note": "0.8 per nm²; no bond to the surface; in r²SCAN+rVV10 its class is unchecked against measurements; in RPA+rSE its class is unchecked against measurements", "RPA+rSE": -0.3, "RPA": -0.24, "r²SCAN+rVV10": -0.29, "rev-vdW-DF2": -0.27, "RPBE-D3": -0.28, "HSE06-D3": -0.39, "ωB97M-V": -0.36}, {"member": "AlCl3", "note": "0.8 per nm²; Al bonded to the surface's H at 1.80 Å; counted from the monomer, though its vapour can be largely dimers; in r²SCAN+rVV10 its class is unchecked against measurements; in RPA+rSE its class is unchecked against measurements", "RPA+rSE": -0.83, "RPA": -0.68, "r²SCAN+rVV10": -0.82, "rev-vdW-DF2": -0.77, "RPBE-D3": -0.78, "HSE06-D3": -0.99, "ωB97M-V": -0.85}], "agreement": {"margin": 0.05, "all methods": {"on_each_member's_sign": {"agree": 2, "disagree": 0}, "on_each_pair's_order": {"agree": 1, "disagree": 0}}, "RPA against RPA+rSE": {"on_each_member's_sign": {"agree": 2, "disagree": 0}, "on_each_pair's_order": {"agree": 1, "disagree": 0}, "mean_difference": 0.105, "mean_absolute_difference_as_percent_of_the_mean_size": 18.6, "mean_absolute_difference_in_changes_between_members_as_percent_of_their_mean_size": 17.0}, "r²SCAN+rVV10 against RPA+rSE": {"on_each_member's_sign": {"agree": 2, "disagree": 0}, "on_each_pair's_order": {"agree": 1, "disagree": 0}, "mean_difference": 0.01, "mean_absolute_difference_as_percent_of_the_mean_size": 1.8, "mean_absolute_difference_in_changes_between_members_as_percent_of_their_mean_size": 0.0}, "rev-vdW-DF2 against RPA+rSE": {"on_each_member's_sign": {"agree": 2, "disagree": 0}, "on_each_pair's_order": {"agree": 1, "disagree": 0}, "mean_difference": 0.045, "mean_absolute_difference_as_percent_of_the_mean_size": 8.0, "mean_absolute_difference_in_changes_between_members_as_percent_of_their_mean_size": 5.7}, "RPBE-D3 against RPA+rSE": {"on_each_member's_sign": {"agree": 2, "disagree": 0}, "on_each_pair's_order": {"agree": 1, "disagree": 0}, "mean_difference": 0.035, "mean_absolute_difference_as_percent_of_the_mean_size": 6.2, "mean_absolute_difference_in_changes_between_members_as_percent_of_their_mean_size": 5.7}, "HSE06-D3 against RPA+rSE": {"on_each_member's_sign": {"agree": 2, "disagree": 0}, "on_each_pair's_order": {"agree": 1, "disagree": 0}, "mean_difference": -0.125, "mean_absolute_difference_as_percent_of_the_mean_size": 22.1, "mean_absolute_difference_in_changes_between_members_as_percent_of_their_mean_size": 13.2}, "ωB97M-V against RPA+rSE": {"on_each_member's_sign": {"agree": 2, "disagree": 0}, "on_each_pair's_order": {"agree": 1, "disagree": 0}, "mean_difference": -0.04, "mean_absolute_difference_as_percent_of_the_mean_size": 7.1, "mean_absolute_difference_in_changes_between_members_as_percent_of_their_mean_size": 7.5}}}]}